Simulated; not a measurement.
{"series": "Ordered monolayers: R = dodecyl; bare NiAl(110); 4.33 molecules per nm²", "what_changes": "the head", "about": "These values are gathered from the members' own records, and the series may have further members that aren't given here. A pair of members is compared in the methods that have both. The methods disagree on it if two put it in opposite orders, each by more than any stated margin, and it's otherwise too close to tell if one is within that margin. Signs are counted likewise. A percentage is null where the mean size is within the margin. Agreement between methods doesn't show that they're right.", "quantities": [{"quantity": "the energy of the equation, per molecule, in eV", "methods_and_checks": ["Plane-wave PAW DFT in VASP 6.6.1, at 0 K with no vibrations. rev-vdW-DF2 relaxed the structures, and r²SCAN+rVV10, optB88-vdW and BEEF-vdW are single points on those. These calculations missed our marks against measured monolayers, as their changes of work function are off by 69 to 87%, mostly too negative, and their energies are unchecked. A second, harder search of 55 random layers found a packing over 0.1 eV lower for 3 of them, by up to 0.3 eV (16%). It moved their changes of work function, which depend strongly on the packing, by about 0.14 eV (12%) on average, and by up to 1.6 eV."], "members": [{"member": "R–COOH → RCOO* + ½ H₂", "rev-vdW-DF2": -2.48, "r²SCAN+rVV10": -2.45, "optB88-vdW": -3.04, "BEEF-vdW": -2.2}, {"member": "R–C≡CH → RCC* + ½ H₂", "rev-vdW-DF2": -2.22, "r²SCAN+rVV10": -2.44, "optB88-vdW": -2.48, "BEEF-vdW": -1.66}, {"member": "R–NH₂ → RNH₂*", "rev-vdW-DF2": -1.7, "r²SCAN+rVV10": -1.71, "optB88-vdW": -2.1, "BEEF-vdW": -1.28}, {"member": "R–OH → RO* + ½ H₂", "rev-vdW-DF2": -1.91, "r²SCAN+rVV10": -1.88, "optB88-vdW": -2.4, "BEEF-vdW": -1.52}, {"member": "R–PO(OH)₂ → RPO₃* + H₂", "rev-vdW-DF2": -3.09, "r²SCAN+rVV10": -3.13, "optB88-vdW": -3.72, "BEEF-vdW": -2.58}, {"member": "R–PO(OH)₂ → RPO₃H* + ½ H₂", "rev-vdW-DF2": -3.28, "r²SCAN+rVV10": -3.32, "optB88-vdW": -3.86, "BEEF-vdW": -2.88}, {"member": "R–SH → RS* + ½ H₂", "rev-vdW-DF2": -2.07, "r²SCAN+rVV10": -2.14, "optB88-vdW": -2.46, "BEEF-vdW": -1.43}, {"member": "R–SO₃H → RSO₃* + ½ H₂", "rev-vdW-DF2": -2.76, "r²SCAN+rVV10": -2.78, "optB88-vdW": -3.35, "BEEF-vdW": -2.41}], "agreement": {"margin": 0.1, "all methods": {"on_each_member's_sign": {"agree": 8, "disagree": 0}, "on_each_pair's_order": {"agree": 24, "disagree": 0, "too_close_to_tell": 4}}, "r²SCAN+rVV10 against rev-vdW-DF2": {"on_each_member's_sign": {"agree": 8, "disagree": 0}, "on_each_pair's_order": {"agree": 27, "disagree": 0, "too_close_to_tell": 1}, "mean_difference": -0.0425, "mean_absolute_difference_as_percent_of_the_mean_size": 2.4, "mean_absolute_difference_in_changes_between_members_as_percent_of_their_mean_size": 12.2}, "optB88-vdW against rev-vdW-DF2": {"on_each_member's_sign": {"agree": 8, "disagree": 0}, "on_each_pair's_order": {"agree": 25, "disagree": 0, "too_close_to_tell": 3}, "mean_difference": -0.488, "mean_absolute_difference_as_percent_of_the_mean_size": 20.0, "mean_absolute_difference_in_changes_between_members_as_percent_of_their_mean_size": 21.8}, "BEEF-vdW against rev-vdW-DF2": {"on_each_member's_sign": {"agree": 8, "disagree": 0}, "on_each_pair's_order": {"agree": 27, "disagree": 0, "too_close_to_tell": 1}, "mean_difference": 0.444, "mean_absolute_difference_as_percent_of_the_mean_size": 18.2, "mean_absolute_difference_in_changes_between_members_as_percent_of_their_mean_size": 20.5}}}, {"quantity": "the change of work function, in eV", "methods_and_checks": ["Plane-wave PAW DFT in VASP 6.6.1, at 0 K with no vibrations. rev-vdW-DF2 relaxed the structures, and r²SCAN+rVV10, optB88-vdW and BEEF-vdW are single points on those. These calculations missed our marks against measured monolayers, as their changes of work function are off by 69 to 87%, mostly too negative, and their energies are unchecked. A second, harder search of 55 random layers found a packing over 0.1 eV lower for 3 of them, by up to 0.3 eV (16%). It moved their changes of work function, which depend strongly on the packing, by about 0.14 eV (12%) on average, and by up to 1.6 eV."], "members": [{"member": "R–COOH → RCOO* + ½ H₂", "rev-vdW-DF2": -1.82, "r²SCAN+rVV10": -1.98, "optB88-vdW": -1.79, "BEEF-vdW": -1.73}, {"member": "R–C≡CH → RCC* + ½ H₂", "rev-vdW-DF2": -1.38, "r²SCAN+rVV10": -1.5, "optB88-vdW": -1.34, "BEEF-vdW": -1.31}, {"member": "R–NH₂ → RNH₂*", "rev-vdW-DF2": -2.9, "r²SCAN+rVV10": -3.05, "optB88-vdW": -2.91, "BEEF-vdW": -2.9}, {"member": "R–OH → RO* + ½ H₂", "rev-vdW-DF2": -1.9, "r²SCAN+rVV10": -1.99, "optB88-vdW": -1.89, "BEEF-vdW": -1.83}, {"member": "R–PO(OH)₂ → RPO₃* + H₂", "rev-vdW-DF2": -2.05, "r²SCAN+rVV10": -2.2, "optB88-vdW": -2.03, "BEEF-vdW": -1.94}, {"member": "R–PO(OH)₂ → RPO₃H* + ½ H₂", "rev-vdW-DF2": -1.91, "r²SCAN+rVV10": -2.03, "optB88-vdW": -1.9, "BEEF-vdW": -1.86}, {"member": "R–SH → RS* + ½ H₂", "rev-vdW-DF2": -1.3, "r²SCAN+rVV10": -1.41, "optB88-vdW": -1.26, "BEEF-vdW": -1.21}, {"member": "R–SO₃H → RSO₃* + ½ H₂", "rev-vdW-DF2": -1.4, "r²SCAN+rVV10": -1.5, "optB88-vdW": -1.39, "BEEF-vdW": -1.33}], "agreement": {"margin": 0.3, "all methods": {"on_each_member's_sign": {"agree": 8, "disagree": 0}, "on_each_pair's_order": {"agree": 19, "disagree": 0, "too_close_to_tell": 9}}, "r²SCAN+rVV10 against rev-vdW-DF2": {"on_each_member's_sign": {"agree": 8, "disagree": 0}, "on_each_pair's_order": {"agree": 19, "disagree": 0, "too_close_to_tell": 9}, "mean_difference": -0.125, "mean_absolute_difference_as_percent_of_the_mean_size": 6.8, "mean_absolute_difference_in_changes_between_members_as_percent_of_their_mean_size": 5.3}, "optB88-vdW against rev-vdW-DF2": {"on_each_member's_sign": {"agree": 8, "disagree": 0}, "on_each_pair's_order": {"agree": 19, "disagree": 0, "too_close_to_tell": 9}, "mean_difference": 0.0187, "mean_absolute_difference_as_percent_of_the_mean_size": 1.2, "mean_absolute_difference_in_changes_between_members_as_percent_of_their_mean_size": 3.5}, "BEEF-vdW against rev-vdW-DF2": {"on_each_member's_sign": {"agree": 8, "disagree": 0}, "on_each_pair's_order": {"agree": 19, "disagree": 0, "too_close_to_tell": 9}, "mean_difference": 0.0687, "mean_absolute_difference_as_percent_of_the_mean_size": 3.8, "mean_absolute_difference_in_changes_between_members_as_percent_of_their_mean_size": 6.4}}}]}